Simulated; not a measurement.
{"formula": "Sc2SeO6", "space_group": "P321", "property": "lattice thermal conductivity", "of": {"temperature_K": 600}, "method": {"name": "the phonons' Boltzmann equation with three-phonon, four-phonon and isotope scattering, and wave-like tunnelling between branches, on forces from r²SCAN", "program": "The DFT code, phono3py 4.13 and FourPhonon 1.3, with our own scripts for the force constants", "known_error": "In our test of r²SCAN near 300 K on 44 crystals that are bonded in three dimensions, it lay typically 13% above single crystals' measured values and 50% above polycrystals', and one in ten was off by a factor of 2."}, "notes": ["The crystal is taken as perfectly ordered, and any mixing of its elements on one kind of site, as in a solid solution, would usually lower the conductivity, and greatly if their masses differ widely.", "The conductivity is a mean over directions, for the perfect lattice as it is at 0 K, whether or not that survives to this temperature.", "The force constants were fitted to the forces in 52 randomly displaced supercells, with Born charges found by perturbation theory with r²SCAN.", "The strongest bonds set the cubic forces' share, which says little of a loosely held atom.", "The carriers' medians are weighted by the heat that each mode carries, and that of the free path needn't be the product of the other two. These medians follow whichever modes still carry the heat, so more scattering can raise them.", "Branches are counted from the lowest at each wavevector.", "The phonons' mesh has 225 wavevectors, and a listed mode's share of the heat is that of all its equivalent wavevectors together. The modes nearest Γ also stand for the longer waves that the mesh misses, so their shares, and those of the lowest frequencies, depend on the mesh.", "Tunnelling between branches is in the conductivity, and is left out of the shares of the heat and of the medians.", "An element's sites are numbered in the order in which the structure lists them.", "Wavevectors q are in the reciprocal axes of the conventional cell.", "The remaining notes are on the crystal's structure and ground state.", "The gap in r²SCAN is typically 20 to 30% too narrow, by our tests."], "values": {"conductivity_W_per_m_K": 3.1, "conductivity_by_axis_W_per_m_K": {"a": 2.8, "b": 2.8, "c": 3.6}, "isotopically_pure_conductivity_W_per_m_K": 3.1, "conductivity_in_100_nm_grains_W_per_m_K": 2.6, "conductivity_by_axis_within_one_100_nm_grain_W_per_m_K": {"a": 2.4, "b": 2.4, "c": 3.0}, "frequency_below_which_heat_is_carried_in_100_nm_grains_cm-1": {"50%": 77, "90%": 232}, "percent_of_heat_by_the_lowest_three_branches_in_100_nm_grains": 71, "lattice_thermal_diffusivity_mm2_per_s": 0.91, "isochoric_heat_capacity_MJ_per_m3_K": 3.41, "heat_carriers": {"median_free_path_nm": 19, "median_speed_km_per_s": 3.7, "median_lifetime_ps": 4.6, "percent_of_heat_capacity_that_carries_half_the_heat": 0.39}, "frequency_below_which_heat_is_carried_cm-1": {"50%": 69, "90%": 192}, "percent_of_heat_by_frequency_cm-1": {"0 to 50": 30, "50 to 100": 44, "100 to 150": 14, "150 to 200": 3, "200 to 250": 2, "250 to 300": 2, "300 to 350": 1, "over 350": 5}, "percent_of_heat_by_branch": {"1": 27, "2": 28, "3": 22, "4": 4, "5": 3, "6": 2, "7 to 81": 14}, "modes_that_carry_the_most_heat": [{"branch": 3, "at": "q = (1/5, 0, 0)", "equivalent_wavevectors": 6, "frequency_cm-1": 69, "speed_km_per_s": 7.0, "lifetime_ps": 5.2, "percent_of_heat": 7.9}, {"branch": 2, "at": "q = (1/5, 0, 0)", "equivalent_wavevectors": 6, "frequency_cm-1": 40, "speed_km_per_s": 4.2, "lifetime_ps": 9.7, "percent_of_heat": 5.5}, {"branch": 1, "at": "q = (0, 1/5, 1/9)", "equivalent_wavevectors": 6, "frequency_cm-1": 45, "speed_km_per_s": 3.7, "lifetime_ps": 15, "percent_of_heat": 5.4}, {"branch": 3, "at": "q = (0, 0, 1/9)", "equivalent_wavevectors": 2, "frequency_cm-1": 57, "speed_km_per_s": 7.2, "lifetime_ps": 11, "percent_of_heat": 5.4}, {"branch": 1, "at": "q = (1/5, 0, 0)", "equivalent_wavevectors": 6, "frequency_cm-1": 35, "speed_km_per_s": 3.8, "lifetime_ps": 10, "percent_of_heat": 4.7}, {"branch": 3, "at": "q = (1/5, 0, 1/9)", "equivalent_wavevectors": 6, "frequency_cm-1": 88, "speed_km_per_s": 6.2, "lifetime_ps": 4.1, "percent_of_heat": 4.1}, {"branch": 1, "at": "q = (1/5, 0, 1/9)", "equivalent_wavevectors": 6, "frequency_cm-1": 45, "speed_km_per_s": 3.7, "lifetime_ps": 11, "percent_of_heat": 4.0}, {"branch": 2, "at": "q = (0, 1/5, 1/9)", "equivalent_wavevectors": 6, "frequency_cm-1": 48, "speed_km_per_s": 3.8, "lifetime_ps": 9.5, "percent_of_heat": 3.6}], "heat_capacity_weighted_anharmonic_linewidth_percent_of_frequency": 3.4, "cubic_forces_at_classical_thermal_displacements_percent_of_harmonic": 17, "four_phonon_percent_of_heat_carrying_phonons_scattering": 7, "tunnelling_percent_of_conductivity": 28}, "structure": {"cell": {"a": 8.476, "c": 4.795}, "sites": [["Sc", "3e", 0.3742, 0, 0], ["Sc", "3f", 0.7096, 0, 0.5], ["Se", "1a", 0, 0, 0], ["Se", "2d", "1/3", "2/3", 0.4982], ["O", "6g", 0.0861, 0.201, 0.2087], ["O", "6g", 0.1336, 0.5844, 0.2846], ["O", "6g", 0.2268, 0.4654, 0.7129]], "relaxed_in": "r²SCAN", "starting_structure": "a guess, made by putting other elements into another crystal's structure, and relaxing or resizing it with learned potentials"}, "ground_state": {"method": "r²SCAN", "program": "dft", "energy_above_hull_meV_per_atom": 31, "magnetic_order": "none"}, "notes_on_the_results": {"notes": ["The conductivity would be 5% higher without four-phonon scattering, and unchanged in the relaxation-time approximation.", "Our own correction for the longest sound waves, which phono3py's mesh samples poorly, gives 14% of the conductivity.", "The grains' walls are taken to scatter every phonon. The conductivity in grains includes 0.88 W/(m K) of tunnelling, which was calculated again with the walls' scattering added to the modes' widths. The values by axis within one grain include tunnelling.", "Tunnelling isn't calculated again for the mean values without four-phonon scattering and with one isotope of each element, but is held at 0.88 W/(m K).", "By the fitted force constants, the lowest optical mode at Γ is 116 cm⁻¹, with 63% of its kinetic energy on O (48% on O1) and 35% on Se (23% on Se1 and 12% on Se2); and the lowest mode of the waves that double the cell, at M, is 71 cm⁻¹, with 40% of its kinetic energy on O (16% on O3 and 14% on O1), 32% on Sc (18% on Sc2 and 14% on Sc1) and 29% on Se (22% on Se2). A mode can be low because its atoms are heavy, so these shares needn't show which atom is held most loosely.", "A separate calculation of its harmonic spectrum, by frozen waves, found no imaginary mode at its own wavevectors."]}, "run_times": {"this_property": ["Drawing of randomly displaced supercells: 3 s on 4 vCPUs (AMD EPYC).", "r²SCAN single point, 56 runs: from 8 s (81 atoms, 4 k-points) to 48 s (135 atoms, 2×2×2 k-mesh) on 16 vCPUs (AMD EPYC), summing to 16 min.", "r²SCAN DFPT permittivity and Born charges with their ground state (27 atoms, 36 k-points, further k-points of its own for the field's response): 24 s on 16 vCPUs (AMD EPYC).", "phono3py and FourPhonon, phonon Boltzmann transport with three-phonon scattering and randomly sampled four-phonon processes, after a fit of force constants to given forces (27 atoms, 225 three-phonon q-points): 4.0 min on 16 vCPUs (Intel Xeon).", "Together these used 5.4 vCPU-hours."]}}